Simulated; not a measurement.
{"formula": "VAt3", "space_group": "P6_3/mcm", "property": "a calculation that gave no result", "of": {"calculation": "magnetocrystalline anisotropy", "settings": {"functional": "r2SCAN", "self-consistent": false}}, "method": {"name": "magnetocrystalline anisotropy, for the crystal as relaxed in r²SCAN+rVV10", "program": "dft"}, "notes": ["The remaining notes are on the crystal's structure and ground state.", "Nearly all the compounds of At from which the hull is built are copies of like elements' compounds, so a missing competing phase is likelier than usual.", "Spin–orbit coupling, left out unless a result names it, is strong in At. In our r²SCAN tests it raised four astatides' formation energies by 0.2 eV per At atom, lowered KAtF₄'s by as much, and narrowed the astatides' gaps by up to 0.9 eV.", "r²SCAN+rVV10 can give a metal moments that are too large, or that the real one lacks, and can choose the wrong order."], "caution": "The crystal's structure or ground state is in some doubt; see the notes after the results.", "structure": {"cell": {"a": 7.21, "c": 6.647}, "sites": [["V", "2b", 0, 0, 0], ["At", "6g", 0.3215, 0, 0.25]], "relaxed_in": "r²SCAN+rVV10", "starting_structure": "a guess, made by putting other elements into another crystal's structure, with its cell estimated from like compounds, by learned potentials and a fit to DFT's volumes"}, "ground_state": {"method": "r²SCAN+rVV10", "program": "dft", "energy_above_hull_meV_per_atom": 11, "magnetic_order": "ferromagnetic"}, "notes_on_the_results": {"notes": ["The anisotropy is not settled, since spin–orbit coupling cants the spins or mixes the levels too strongly for second variation to hold. Second variation gives K = 3.59 MJ/m³, which isn't given as a value. Spin–orbit coupling is added to the collinear state by second variation. In r²SCAN the spin moments within atomic spheres are V 2.13, At −0.08 μB. The net spin moment gives μ₀M = 0.16 T. The finest k-mesh has 1,200 points, with 166 empty bands and a smearing of 0.1 eV.", "The remaining notes are on the crystal's structure and ground state.", "Another structure of this formula, one built by analogy with a form of CrI₃, in space group P3_112, lies 9 meV per atom below the crystal.", "Spin–orbit coupling takes the ground state's density of states at the Fermi level from 0.85 to 0.45 per eV per atom. So large a change may come from a sharp peak, and is then unreliable."]}, "run_times": {"this_calculation": ["r²SCAN single point with force-theorem magnetic anisotropy (8 atoms, 150 k-points, spin-polarised): 3.7 min on 4 vCPUs (Intel Xeon).", "r²SCAN single point with force-theorem magnetic anisotropy (8 atoms, 150 k-points, 1,200-point k-mesh for the non-self-consistent bands, spin-polarised): 2.6 min on 16 vCPUs (Intel Xeon).", "pymatgen, Ewald sums of magnetic dipoles: 1 s on 4 vCPUs (Intel Xeon).", "Together these used 56 vCPU-minutes."]}}